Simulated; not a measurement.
{"material": "Pnma Sb₂Se₃(100) on Im-3 IrP₃(110)", "family": "junctions of semiconductors and insulators", "design": {"substrate": "IrP3", "film": "Sb2Se3", "fit": 1}, "method": "One abrupt interface between two stoichiometric slabs in vacuum, at 0 K, with the film strained to the substrate. Indices are on the axes of each space group's standard setting. Each crystal was relaxed beforehand in r²SCAN+rVV10 in VASP. The learned potential PET-MAD ranked its faces and endings, and with D3 chose the arrangement, and but for magnetic metals and some other magnets set the film's thinning and inner displacements and each slab's far face, which DFT holds as they are. r²SCAN+rVV10 in our DFT code (PAW, 480 eV, dipole correction) relaxed up to 6 Å on each side of the interface, and the same atoms of each slab alone, for up to three pairs of endings. The values are those of the pair with the highest work of separation less the cost of its two cuts, which is the potential's less what the bare slabs gain in DFT. Band edges are those of the unstrained bulk crystals in HSE06, plus any spin–orbit shift from r²SCAN in VASP, lined up by the atoms' potentials in each slab's middle, and followed to the interface along any field there.", "check_against_measurements": {"summary": "The valence offsets were compared with published measurements on 103 pairs, whatever face was measured, and the conduction offsets on 40, many of them derived from measured gaps. They were 0.91 and 0.93 eV off (root mean square). Half of the valence offsets were within 0.38 eV, but 19 missed by over 1 eV, and the worst by 3.9 eV. Sorted afterwards, those with a face that is said to be made neutral by a partly filled plane, or with a warning of a field, did no better than predicting no change, and those with a gap of over 6 eV were about 1.2 eV off. The work and the dipole are unchecked. About a fifth of the library was added after this comparison: most of its magnets, ordered alloys and semimetals, every crystal of over 24 atoms, and those with Pr, Nd or a noble gas.", "properties": {"valence offset": {"bar": "missed, with a mean error in a change of 0.92 eV, against a bar of 0.35 and 1.76 for predicting no change", "least_change_taken_as_resolved": "0.95 eV"}, "conduction offset": {"bar": "missed, with a mean error in a change of 0.70 eV, against a bar of 0.35 and 1.42 for predicting no change", "least_change_taken_as_resolved": "0.95 eV"}}}, "warnings": ["Nothing tests how far the two crystals would react in time, or whether this interface could be grown. Other faces, endings or oxygen contents can give very different values."], "caution": "Some of these results are doubtful; see the notes after them.", "substrate": {"formula": "IrP3", "space_group": "Im-3", "lattice_lengths_A": [8.019, 8.019, 8.019], "face": "(110)", "cells_in_the_ending": 1, "outer_planes_before_relaxing": "Ir, P₂ at 0.8 Å, P at 1.2 Å, P₂ at 2.0 Å (the cut goes through a plane of Ir₂, and leaves it partly filled, with Ir)", "on_the_relaxed_bare_face": "each element's outermost atom lies at a depth of 0.0 Å for Ir and 0.5 Å for P", "hse06_gap_eV": 0.7, "r2scan_rvv10_gap_without_spin_orbit_coupling_eV": 0.28, "spin_orbit_coupling_included": true, "bare_ionisation_energy_eV": 4.04, "bare_electron_affinity_eV": 3.35}, "film": {"formula": "Sb2Se3", "space_group": "Pnma", "lattice_lengths_A": [11.993, 3.991, 11.636], "face": "(100)", "cells_in_the_ending": 1, "outer_planes_before_relaxing": "Se, SbSe at 0.9 Å, SbSe at 2.0 Å, SbSe at 3.0 Å", "on_the_relaxed_bare_face": "each element's outermost atom lies at a depth of 0.0 Å for Se and 0.9 Å for Sb", "note": "The lattice lengths are the unstrained crystal's, and the bare levels the strained film's.", "hse06_gap_eV": 1.34, "r2scan_rvv10_gap_without_spin_orbit_coupling_eV": 1.12, "spin_orbit_coupling_included": true, "bare_ionisation_energy_eV": 5.49, "bare_electron_affinity_eV": 4.15}, "fit": "2 cells of Sb₂Se₃(100) on 2 of IrP₃(110), with [010] along [001], in 91.0 Å² and 208 atoms; the film is strained by +0.5% and −2.5% in the plane and +1.4% along its normal", "values": {"valence_offset_eV": -1.01, "conduction_offset_eV": -0.37, "work_of_separation_J_per_m2": 0.88, "shortest_distance_across_A": 2.3, "interface_dipole_eV": 0.43, "alignment": "staggered (type II), with the lower conduction edge in Sb₂Se₃ and the higher valence edge in IrP₃"}, "standard_errors": {}, "definitions": {"valence_offset_eV": "The film's valence edge less the substrate's.", "conduction_offset_eV": "The film's conduction edge less the substrate's.", "work_of_separation_J_per_m2": "The energy to part the interface into two relaxed slabs, with the film still strained.", "shortest_distance_across_A": "The shortest distance between an atom of the substrate and one of the film.", "interface_dipole_eV": "How far joining raises the film's levels against the substrate's, from where a common vacuum level puts them."}, "search": ["the learned potential PET-MAD, with D3's dispersion, relaxed 32 placings, and has a work of separation of 0.97 J/m² for this one", "IrP₃ ends, before relaxing and in one cell of its face, in Ir, P₂ at 0.8 Å, P at 1.2 Å, P₂ at 2.0 Å (the cut goes through a plane of Ir₂, and leaves it partly filled, with Ir)", "Sb₂Se₃ ends, before relaxing and in one cell of its face, in Se, SbSe at 0.9 Å, SbSe at 2.0 Å, SbSe at 3.0 Å"], "other_endings": [], "bonding": "shortest distance across 2.30 Å (Se–P, the film's atom first); contacts within 1.17 times their covalent radii and 0.7 Å of both atoms' shortest: Se–P 2.2 per nm² at 2.30–2.31 Å, Se–Ir 3.3 per nm² at 2.49–2.56 Å, Sb–P 1.1 per nm² at 2.62 Å, Sb–Ir 2.2 per nm² at 2.64 Å", "structure": {"cell_A": [[4.63, 6.548, 0.0], [-9.26, 6.548, 0.0], [0.0, 0.0, 60.48]], "symbols": "Ir P P P P P P Ir Ir P P P P P P Ir Ir P P P P P P Ir Ir P P P P P P Ir Ir P P P P P P Ir Ir P P P P P P Ir Ir P P P P P P Ir Ir P P P P P P Ir Ir P P P P P P Ir Ir P P P P P P Ir Ir P P P P P P Ir Ir P P P P P P Ir Ir P P P P P P Ir Ir P P P P P P Ir Ir P P P P P P Ir Ir P P P P P P Ir Se Sb Se Se Sb Sb Se Se Sb Se Se Sb Se Se Sb Sb Se Se Sb Se Se Sb Se Se Sb Sb Se Se Sb Se Se Sb Se Se Sb Sb Se Se Sb Se Se Sb Se Se Sb Sb Se Se Sb Se Se Sb Se Se Sb Sb Se Se Sb Se Se Sb Se Se Sb Sb Se Se Sb Se Se Sb Se Se Sb Sb Se Se Sb Se", "substrate_atoms": 128, "positions_from_the_learned_potential_A": [[-5.73, 6.61, 6.69], [-6.83, 8.45, 7.23], [-5.24, 9.95, 7.3], [0.11, 4.9, 7.62], [-4.56, 6.79, 8.51], [-3.48, 8.72, 8.5], [-1.26, 5.83, 9.16], [-5.73, 11.44, 9.26], [1.16, 1.66, 9.22], [1.38, 3.98, 9.29], [-4.71, 9.58, 10.16], [-6.0, 7.76, 10.11], [0.05, 4.88, 10.85], [0.03, 1.42, 11.28], [3.32, 6.04, 11.28], [-1.16, 3.27, 12.09], [-5.79, 6.55, 12.09], [-4.66, 11.69, 12.88], [-7.94, 7.05, 12.88], [-4.66, 8.21, 13.31], [0.03, 3.52, 14.1], [1.32, 5.34, 14.1], [-5.95, 9.12, 14.89], [1.16, 1.64, 14.93], [3.47, 4.91, 14.93], [-3.31, 7.25, 14.97], [-0.03, 6.3, 15.75], [-1.32, 4.48, 15.75], [-4.6, 8.16, 16.54], [2.35, 4.68, 16.97], [1.0, 2.78, 16.97], [-5.79, 6.55, 17.76], [-1.16, 3.27, 17.76], [-6.98, 8.41, 18.55], [-5.63, 10.32, 18.55], [-0.03, 4.93, 18.98], [-4.6, 6.8, 19.77], [-3.31, 8.62, 19.77], [-1.32, 5.84, 20.56], [3.47, 4.91, 20.6], [1.16, 1.64, 20.6], [1.32, 3.98, 20.64], [-4.66, 9.57, 21.42], [-5.95, 7.75, 21.42], [0.03, 4.89, 22.21], [0.03, 1.41, 22.65], [3.31, 6.05, 22.65], [-1.16, 3.27, 23.45], [-5.78, 6.54, 23.41], [-4.67, 11.69, 24.21], [-7.94, 7.04, 24.22], [-4.67, 8.21, 24.64], [0.01, 3.48, 25.46], [1.29, 5.32, 25.39], [-6.0, 9.16, 26.18], [-8.09, 8.16, 26.28], [3.42, 4.93, 26.24], [-3.31, 7.29, 26.35], [0.06, 6.22, 27.08], [-1.31, 4.45, 27.19], [-4.65, 8.31, 27.76], [2.03, 4.83, 28.18], [0.97, 2.74, 28.3], [-1.09, 3.16, 29.07], [1.21, 6.61, 6.69], [0.11, 8.45, 7.23], [-2.92, 3.4, 7.3], [-6.84, 4.9, 7.62], [2.38, 6.79, 8.51], [-1.16, 2.18, 8.5], [-8.21, 5.83, 9.16], [-3.42, 4.89, 9.26], [-1.16, 8.21, 9.22], [-5.57, 3.98, 9.29], [-2.39, 3.04, 10.16], [0.94, 7.76, 10.11], [-6.9, 4.88, 10.85], [-2.28, 7.97, 11.28], [-3.63, 6.04, 11.28], [-3.47, 9.82, 12.09], [1.16, 6.55, 12.09], [-2.35, 5.14, 12.88], [-1.0, 7.05, 12.88], [2.28, 8.21, 13.31], [-2.28, 10.07, 14.1], [-5.63, 5.34, 14.1], [1.0, 9.12, 14.89], [-1.16, 8.18, 14.93], [-3.47, 4.91, 14.93], [3.63, 7.25, 14.97], [-6.98, 6.3, 15.75], [-3.63, 11.03, 15.75], [-2.28, 1.62, 16.54], [-4.6, 4.68, 16.97], [-1.32, 9.32, 16.97], [1.16, 6.55, 17.76], [-3.47, 9.82, 17.76], [-0.03, 8.41, 18.55], [-3.31, 3.77, 18.55], [-6.98, 4.93, 18.98], [2.35, 6.8, 19.77], [-1.0, 2.07, 19.77], [-3.63, 12.39, 20.56], [-3.47, 4.91, 20.6], [-1.16, 8.18, 20.6], [-5.63, 3.98, 20.64], [-2.35, 3.02, 21.42], [1.0, 7.75, 21.42], [-2.28, 11.44, 22.21], [-2.28, 7.96, 22.65], [-3.63, 6.05, 22.65], [-3.47, 9.81, 23.43], [1.15, 6.55, 23.43], [-2.35, 5.13, 24.27], [-0.99, 7.05, 24.25], [2.25, 8.22, 24.66], [-2.26, 10.02, 25.41], [-5.58, 5.29, 25.34], [-3.64, 2.61, 26.26], [-1.15, 8.18, 26.3], [-3.51, 4.95, 26.31], [3.59, 7.28, 26.33], [-6.83, 6.16, 26.97], [-3.65, 11.05, 26.99], [2.26, 8.19, 27.85], [-5.11, 4.9, 28.15], [-1.43, 9.5, 28.26], [-3.57, 10.02, 29.01], [-3.64, 3.1, 53.79], [-1.14, 3.77, 52.9], [-4.96, 6.49, 52.93], [-0.62, 0.96, 51.7], [-5.11, 4.14, 51.68], [-6.98, 7.9, 50.75], [-1.95, 4.35, 50.52], [-6.95, 5.44, 49.62], [-1.58, 1.61, 49.38], [1.06, 2.22, 48.55], [-4.72, 3.85, 47.57], [-5.0, 6.51, 46.78], [-1.21, 3.83, 46.58], [-7.73, 5.98, 45.65], [-3.45, 2.96, 45.37], [0.86, 2.38, 44.67], [-4.13, 5.9, 44.4], [-1.39, 1.51, 43.47], [-6.86, 5.37, 43.27], [-7.13, 8.04, 42.47], [-3.67, 3.13, 41.49], [-1.08, 3.73, 40.71], [-4.86, 6.43, 40.5], [-0.65, 1.0, 39.57], [-4.94, 4.02, 39.29], [-6.94, 7.88, 38.6], [-1.94, 4.35, 38.32], [-6.99, 5.47, 37.4], [-1.53, 1.61, 37.19], [1.06, 2.22, 36.4], [-4.75, 3.78, 35.56], [-4.9, 6.25, 34.69], [-1.16, 3.84, 34.45], [-8.19, 5.84, 32.82], [-3.59, 2.89, 33.34], [0.31, 2.74, 32.38], [-3.93, 5.65, 32.36], [-1.71, 1.75, 31.12], [-6.72, 4.87, 30.68], [-7.34, 8.09, 30.05], [-1.33, 6.37, 53.79], [1.18, 7.05, 52.9], [-2.64, 9.76, 52.93], [1.7, 4.23, 51.7], [-2.79, 7.41, 51.68], [-4.67, 11.18, 50.75], [0.36, 7.63, 50.52], [-4.63, 8.71, 49.62], [0.74, 4.88, 49.38], [3.38, 5.49, 48.55], [-2.4, 7.12, 47.57], [-2.69, 9.78, 46.78], [1.11, 7.1, 46.58], [-5.42, 9.26, 45.65], [-1.14, 6.23, 45.37], [3.18, 5.65, 44.67], [-1.81, 9.18, 44.4], [0.92, 4.79, 43.47], [-4.54, 8.64, 43.27], [-4.82, 11.31, 42.47], [-1.35, 6.4, 41.49], [1.24, 7.0, 40.71], [-2.55, 9.7, 40.5], [1.66, 4.27, 39.57], [-2.62, 7.3, 39.29], [-4.62, 11.15, 38.6], [0.37, 7.62, 38.32], [-4.68, 8.74, 37.4], [0.78, 4.89, 37.19], [3.38, 5.49, 36.4], [-2.51, 7.2, 35.41], [-3.03, 9.77, 34.3], [1.11, 6.99, 34.42], [-5.38, 9.14, 33.02], [-1.23, 6.2, 33.22], [3.24, 5.12, 32.32], [-1.64, 9.07, 32.18], [0.0, 4.8, 30.77], [-4.67, 8.04, 30.4], [-5.44, 11.53, 29.7]], "relaxed_positions_A": [[-5.73, 6.61, 6.69], [-6.83, 8.45, 7.23], [-5.24, 9.95, 7.3], [0.11, 4.9, 7.62], [-4.56, 6.79, 8.51], [-3.48, 8.72, 8.5], [-1.26, 5.83, 9.16], [-5.73, 11.44, 9.26], [1.16, 1.66, 9.22], [1.38, 3.98, 9.29], [-4.71, 9.58, 10.16], [-6.0, 7.76, 10.11], [0.05, 4.88, 10.85], [0.03, 1.42, 11.28], [3.32, 6.04, 11.28], [-1.16, 3.27, 12.09], [-5.79, 6.55, 12.09], [-4.66, 11.69, 12.88], [-7.94, 7.05, 12.88], [-4.66, 8.21, 13.31], [0.03, 3.52, 14.1], [1.32, 5.34, 14.1], [-5.95, 9.12, 14.89], [1.16, 1.64, 14.93], [3.47, 4.91, 14.93], [-3.31, 7.25, 14.97], [-0.03, 6.3, 15.75], [-1.32, 4.48, 15.75], [-4.6, 8.16, 16.54], [2.35, 4.68, 16.97], [1.0, 2.78, 16.97], [-5.79, 6.55, 17.76], [-1.16, 3.27, 17.76], [-6.98, 8.41, 18.55], [-5.63, 10.32, 18.55], [-0.03, 4.93, 18.98], [-4.6, 6.8, 19.77], [-3.31, 8.62, 19.77], [-1.32, 5.84, 20.56], [3.47, 4.91, 20.6], [1.16, 1.64, 20.6], [1.32, 3.98, 20.64], [-4.66, 9.57, 21.42], [-5.95, 7.75, 21.42], [0.03, 4.89, 22.21], [0.03, 1.41, 22.65], [3.31, 6.05, 22.65], [-1.17, 3.28, 23.44], [-5.78, 6.54, 23.41], [-4.65, 11.69, 24.22], [-7.94, 7.04, 24.23], [-4.67, 8.2, 24.65], [0.01, 3.49, 25.46], [1.3, 5.33, 25.41], [-6.0, 9.16, 26.18], [-8.11, 8.18, 26.28], [3.43, 4.93, 26.22], [-3.33, 7.3, 26.36], [0.06, 6.26, 27.07], [-1.29, 4.47, 27.16], [-4.65, 8.35, 27.78], [2.11, 4.72, 28.22], [0.97, 2.7, 28.36], [-1.09, 3.2, 29.06], [1.21, 6.61, 6.69], [0.11, 8.45, 7.23], [-2.92, 3.4, 7.3], [-6.84, 4.9, 7.62], [2.38, 6.79, 8.51], [-1.16, 2.18, 8.5], [-8.21, 5.83, 9.16], [-3.42, 4.89, 9.26], [-1.16, 8.21, 9.22], [-5.57, 3.98, 9.29], [-2.39, 3.04, 10.16], [0.94, 7.76, 10.11], [-6.9, 4.88, 10.85], [-2.28, 7.97, 11.28], [-3.63, 6.04, 11.28], [-3.47, 9.82, 12.09], [1.16, 6.55, 12.09], [-2.35, 5.14, 12.88], [-1.0, 7.05, 12.88], [2.28, 8.21, 13.31], [-2.28, 10.07, 14.1], [-5.63, 5.34, 14.1], [1.0, 9.12, 14.89], [-1.16, 8.18, 14.93], [-3.47, 4.91, 14.93], [3.63, 7.25, 14.97], [-6.98, 6.3, 15.75], [-3.63, 11.03, 15.75], [-2.28, 1.62, 16.54], [-4.6, 4.68, 16.97], [-1.32, 9.32, 16.97], [1.16, 6.55, 17.76], [-3.47, 9.82, 17.76], [-0.03, 8.41, 18.55], [-3.31, 3.77, 18.55], [-6.98, 4.93, 18.98], [2.35, 6.8, 19.77], [-1.0, 2.07, 19.77], [-3.63, 12.39, 20.56], [-3.47, 4.91, 20.6], [-1.16, 8.18, 20.6], [-5.63, 3.98, 20.64], [-2.35, 3.02, 21.42], [1.0, 7.75, 21.42], [-2.28, 11.44, 22.21], [-2.28, 7.96, 22.65], [-3.63, 6.05, 22.65], [-3.47, 9.82, 23.43], [1.15, 6.56, 23.43], [-2.35, 5.14, 24.27], [-1.0, 7.05, 24.26], [2.25, 8.22, 24.66], [-2.27, 10.04, 25.43], [-5.59, 5.31, 25.38], [-3.64, 2.61, 26.27], [-1.15, 8.19, 26.32], [-3.48, 4.94, 26.34], [3.57, 7.29, 26.33], [-6.82, 6.21, 27.02], [-3.61, 11.07, 26.98], [2.25, 8.2, 27.88], [-5.02, 4.84, 28.26], [-1.39, 9.49, 28.31], [-3.57, 10.03, 29.04], [-3.6, 3.04, 53.82], [-1.09, 3.71, 52.92], [-4.91, 6.42, 52.95], [-0.57, 0.9, 51.73], [-5.06, 4.07, 51.7], [-6.94, 7.84, 50.77], [-1.9, 4.29, 50.54], [-6.9, 5.37, 49.65], [-1.53, 1.54, 49.41], [1.11, 2.15, 48.58], [-4.67, 3.79, 47.6], [-4.96, 6.44, 46.81], [-1.16, 3.76, 46.6], [-7.69, 5.92, 45.67], [-3.4, 2.89, 45.4], [0.91, 2.31, 44.69], [-4.08, 5.84, 44.43], [-1.35, 1.45, 43.5], [-6.81, 5.3, 43.29], [-7.09, 7.98, 42.49], [-3.62, 3.06, 41.51], [-1.03, 3.67, 40.73], [-4.81, 6.36, 40.53], [-0.61, 0.93, 39.59], [-4.89, 3.96, 39.31], [-6.89, 7.81, 38.62], [-1.9, 4.28, 38.35], [-6.95, 5.4, 37.42], [-1.49, 1.55, 37.21], [1.11, 2.15, 36.42], [-4.7, 3.73, 35.61], [-4.87, 6.18, 34.69], [-1.13, 3.81, 34.48], [-8.31, 5.83, 32.89], [-3.57, 2.83, 33.38], [0.28, 2.8, 32.33], [-3.88, 5.57, 32.38], [-1.72, 1.78, 31.07], [-6.76, 4.89, 30.74], [-7.31, 8.08, 30.09], [-1.28, 6.31, 53.82], [1.23, 6.98, 52.92], [-2.6, 9.7, 52.95], [1.74, 4.17, 51.73], [-2.75, 7.35, 51.7], [-4.62, 11.11, 50.77], [0.41, 7.56, 50.54], [-4.59, 8.65, 49.65], [0.79, 4.82, 49.41], [3.43, 5.43, 48.58], [-2.36, 7.06, 47.6], [-2.64, 9.72, 46.81], [1.15, 7.04, 46.6], [-5.37, 9.19, 45.67], [-1.09, 6.17, 45.4], [3.22, 5.59, 44.69], [-1.77, 9.11, 44.43], [0.97, 4.72, 43.5], [-4.5, 8.58, 43.29], [-4.77, 11.25, 42.49], [-1.31, 6.34, 41.51], [1.28, 6.94, 40.73], [-2.5, 9.64, 40.53], [1.71, 4.2, 39.59], [-2.58, 7.23, 39.31], [-4.58, 11.09, 38.62], [0.42, 7.56, 38.35], [-4.63, 8.68, 37.42], [0.83, 4.82, 37.21], [3.43, 5.43, 36.42], [-2.49, 7.19, 35.41], [-3.02, 9.76, 34.32], [1.13, 6.93, 34.5], [-5.34, 9.05, 33.05], [-1.2, 6.18, 33.24], [3.19, 4.97, 32.4], [-1.61, 9.09, 32.2], [-0.02, 4.85, 30.71], [-4.59, 7.99, 30.37], [-5.44, 11.52, 29.74]], "largest_force_eV_per_A": 0.051}, "notes_on_the_results": {"warnings": ["Alone, the slab of IrP₃ has states deep in its gap, as a face that isn't fully reconstructed does. Its bare levels, the dipole and the work may therefore be far from a real surface's, and so may the line-up where the crystals hardly bond."]}, "run_times": ["structure search with the learned potential PET-MAD and D3 (208 atoms): 330 s on 16 vCPUs (Intel Xeon).", "r²SCAN+rVV10 potentials and edges of a bulk crystal in our DFT code, 2 runs (16 to 20 atoms): 5 to 27 s each on 16 vCPUs (AMD EPYC).", "HSE06 band edges of a bulk crystal in our DFT code, 2 runs (16 to 20 atoms): 12 to 43 s each on 16 vCPUs (AMD EPYC).", "r²SCAN+rVV10 relaxation of a slab in our DFT code, 3 runs (80 to 208 atoms): 123 to 1,023 s each on 16 vCPUs (AMD EPYC).", "r²SCAN+rVV10 single point of a slab in our DFT code, 3 runs (80 to 208 atoms): 76 to 414 s each on 16 vCPUs (AMD EPYC)."]}